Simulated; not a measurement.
{"formula": "K2Tl12O7", "space_group": "P-3", "property": "Bader charges", "method": {"name": "r²SCAN+rVV10, with Bader's analysis of the density", "program": "our DFT code", "known_error": "In our tests on over 100 crystals, our DFT code's and VASP's mean charges of an element differed by 0.01 e in the median, and by about 0.3 e at most, in perchlorates, where our DFT code's match a calculation with all the electrons."}, "notes": ["A Bader charge is not an oxidation state: in a salt it's usually smaller, and in an alloy it also counts how the atoms share the space.", "Our own script averages the atoms' charges, and gives any maximum of the density on a bond between two like atoms of a non-metal or metalloid to those atoms.", "The values leave out spin–orbit coupling.", "The remaining notes are on the crystal's structure and ground state.", "The gap in r²SCAN+rVV10 is typically 20 to 30% too narrow, by our tests."], "values": {"mean_charges_e": {"K": 0.81, "Tl": 0.57, "O": -1.2}, "mean_basin_volumes_Å3": {"K": 19.8, "Tl": 28.6, "O": 13.5}}, "structure": {"cell": {"a": 9.318, "c": 6.349}, "sites": [["K", "2d", "1/3", "2/3", 0.2692], ["Tl", "6g", 0.0491, 0.2368, 0.2375], ["Tl", "6g", 0.1022, 0.478, 0.7774], ["O", "1a", 0, 0, 0], ["O", "6g", 0.1332, 0.7105, 0.005]], "relaxed_in": "r²SCAN+rVV10", "starting_structure": "a guess, made by putting other elements into another crystal's structure, and relaxing or resizing it with learned potentials"}, "ground_state": {"method": "r²SCAN+rVV10", "program": "our DFT code", "energy_above_hull_meV_per_atom": 0, "magnetic_order": "none"}, "run_times": {"this_property": ["Our DFT code, r²SCAN+rVV10 single point with Bader charges (21 atoms, 96 k-points): 21 s on 16 vCPUs (Intel Xeon)."]}}